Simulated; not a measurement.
{"series": "Guests on sites of Ni at the antiphase boundary on (1 1 2), with a shift of 1/2[1 1 -1] in B2 NiAl", "what_changes": "the guest", "about": "These values are gathered from the members' own records, and the series may have further members that aren't given here. A pair of members is compared in the methods that have both. The methods disagree on it if two put it in opposite orders, each by more than any stated margin, and it's otherwise too close to tell if one is within that margin. Signs are counted likewise. A percentage is null where the mean size is within the margin. Agreement between methods doesn't show that they're right.", "quantities": [{"quantity": "the segregation energy on the site nearest the fault's middle, in eV", "methods_and_checks": ["Each energy is against a site far from the fault, and is negative where the fault binds the guest. r²SCAN relaxed a member in our DFT code, with plane waves and PAW, and any other functional is a single point on that structure, scaled to its own volume but for HSE06 and TASK. These segregation energies haven't been checked against measurements."], "members": [{"member": "a vacancy of Ni", "r2SCAN": 0.251, "PBEsol": 0.256, "RPBE": 0.21}, {"member": "Mg on a site of Ni", "r2SCAN": -0.961, "PBEsol": -0.952, "RPBE": -0.897}, {"member": "Al on a site of Ni", "r2SCAN": -1.069, "PBEsol": -1.055, "RPBE": -0.965}, {"member": "Si on a site of Ni", "note": "The guest made whole atomic planes slide, by up to 0.28 Å, which a lone guest couldn't do, so its energy there may be too low.", "r2SCAN": -1.208, "PBEsol": -1.2, "RPBE": -1.09}, {"member": "Sc on a site of Ni", "note": "The two farthest sites differ by 0.034 eV, or 3% of the largest energy near the fault, so the reference is that uncertain. The guest made whole atomic planes slide, by up to 0.23 Å, which a lone guest couldn't do, so its energy there may be too low.", "r2SCAN": -1.293, "PBEsol": -1.259, "RPBE": -1.169}, {"member": "Ti on a site of Ni", "note": "The guest made whole atomic planes slide, by up to 0.22 Å, which a lone guest couldn't do, so its energy there may be too low. In PBEsol the largest moments at the main sites are 0, 0 and 0 μB, unlike r²SCAN's, so its energies are of another magnetic state.", "r2SCAN": -1.162, "PBEsol": -1.164, "RPBE": -1.069}, {"member": "V on a site of Ni", "note": "In PBEsol the largest moments at the main sites are 1.55, 0.7 and 1.24 μB, unlike r²SCAN's, so its energies are of another magnetic state.", "r2SCAN": -0.499, "PBEsol": -0.652, "RPBE": -0.53}, {"member": "Cr on a site of Ni", "note": "In PBEsol the largest moments at the main sites are 2.09, 2.45 and 2.2 μB, unlike r²SCAN's, so its energies are of another magnetic state.", "r2SCAN": -0.473, "PBEsol": -0.408, "RPBE": -0.405}, {"member": "Mn on a site of Ni", "note": "In PBEsol the largest moments at the main sites are 1.32, 2.74 and 2.23 μB, unlike r²SCAN's, so its energies are of another magnetic state.", "r2SCAN": -0.628, "PBEsol": -0.314, "RPBE": -0.426}, {"member": "Fe on a site of Ni", "note": "In PBEsol the largest moments at the main sites are 0, 1.75 and 0.99 μB, unlike r²SCAN's, so its energies are of another magnetic state.", "r2SCAN": -0.07, "PBEsol": 0.171, "RPBE": 0.063, "r2SCAN in VASP": -0.061}, {"member": "Co on a site of Ni", "note": "In PBEsol the largest moments at the main sites are 0, 0, 0 and 0 μB, unlike r²SCAN's, so its energies are of another magnetic state. In RPBE the largest moments at the main sites are 0.19, 0.73, 0.43 and 0 μB, unlike r²SCAN's, so its energies are of another magnetic state.", "r2SCAN": 0.178, "PBEsol": 0.233, "RPBE": 0.214}, {"member": "Cu on a site of Ni", "r2SCAN": -0.284, "PBEsol": -0.274, "RPBE": -0.257}, {"member": "Ga on a site of Ni", "r2SCAN": -0.96, "PBEsol": -0.94, "RPBE": -0.872}, {"member": "Ge on a site of Ni", "note": "The guest made whole atomic planes slide, by up to 0.22 Å, which a lone guest couldn't do, so its energy there may be too low.", "r2SCAN": -1.08, "PBEsol": -1.065, "RPBE": -0.97}, {"member": "Zr on a site of Ni", "note": "The two farthest sites differ by 0.036 eV, or 2% of the largest energy near the fault, so the reference is that uncertain. The guest made whole atomic planes slide, by up to 0.31 Å, which a lone guest couldn't do, so its energy there may be too low.", "r2SCAN": -1.571, "PBEsol": -1.519, "RPBE": -1.404}, {"member": "Nb on a site of Ni", "note": "The guest made whole atomic planes slide, by up to 0.24 Å, which a lone guest couldn't do, so its energy there may be too low.", "r2SCAN": -1.195, "PBEsol": -1.14, "RPBE": -1.039}, {"member": "Mo on a site of Ni", "r2SCAN": -0.487, "PBEsol": -0.501, "RPBE": -0.423}, {"member": "Ru on a site of Ni", "r2SCAN": 0.133, "PBEsol": 0.08, "RPBE": 0.09}, {"member": "Pd on a site of Ni", "r2SCAN": -0.307, "PBEsol": -0.297, "RPBE": -0.274}, {"member": "Hf on a site of Ni", "note": "The two farthest sites differ by 0.035 eV, or 2% of the largest energy near the fault, so the reference is that uncertain. The guest made whole atomic planes slide, by up to 0.32 Å, which a lone guest couldn't do, so its energy there may be too low.", "r2SCAN": -1.566, "PBEsol": -1.527, "RPBE": -1.407}, {"member": "Ta on a site of Ni", "note": "The guest made whole atomic planes slide, by up to 0.24 Å, which a lone guest couldn't do, so its energy there may be too low.", "r2SCAN": -1.388, "PBEsol": -1.327, "RPBE": -1.219}, {"member": "W on a site of Ni", "note": "The guest made whole atomic planes slide, by up to 0.22 Å, which a lone guest couldn't do, so its energy there may be too low.", "r2SCAN": -0.751, "PBEsol": -0.749, "RPBE": -0.653}, {"member": "Pt on a site of Ni", "r2SCAN": -0.338, "PBEsol": -0.341, "RPBE": -0.303}], "agreement": {"margin": 0.01, "all methods": {"on_each_member's_sign": {"agree": 22, "disagree": 1}, "on_each_pair's_order": {"agree": 243, "disagree": 6, "too_close_to_tell": 4}}, "PBEsol against r2SCAN": {"on_each_member's_sign": {"agree": 22, "disagree": 1}, "on_each_pair's_order": {"agree": 244, "disagree": 6, "too_close_to_tell": 3}, "mean_difference": 0.0341, "mean_absolute_difference_as_percent_of_the_mean_size": 6.9, "mean_absolute_difference_in_changes_between_members_as_percent_of_their_mean_size": 12.7}, "RPBE against r2SCAN": {"on_each_member's_sign": {"agree": 22, "disagree": 1}, "on_each_pair's_order": {"agree": 246, "disagree": 2, "too_close_to_tell": 5}, "mean_difference": 0.084, "mean_absolute_difference_as_percent_of_the_mean_size": 12.1, "mean_absolute_difference_in_changes_between_members_as_percent_of_their_mean_size": 12.1}}}, {"quantity": "the segregation energy on the next site, 1.8 Å from the fault's middle, in eV", "methods_and_checks": ["Each energy is against a site far from the fault, and is negative where the fault binds the guest. r²SCAN relaxed a member in our DFT code, with plane waves and PAW, and any other functional is a single point on that structure, scaled to its own volume but for HSE06 and TASK. These segregation energies haven't been checked against measurements."], "members": [{"member": "a vacancy of Ni", "r2SCAN": -0.133, "PBEsol": -0.155, "RPBE": -0.141}, {"member": "Mg on a site of Ni", "r2SCAN": -0.296, "PBEsol": -0.305, "RPBE": -0.303}, {"member": "Al on a site of Ni", "r2SCAN": -0.33, "PBEsol": -0.34, "RPBE": -0.328}, {"member": "Si on a site of Ni", "note": "The guest made whole atomic planes slide, by up to 0.28 Å, which a lone guest couldn't do, so its energy there may be too low.", "r2SCAN": -0.49, "PBEsol": -0.52, "RPBE": -0.501}, {"member": "Sc on a site of Ni", "note": "The two farthest sites differ by 0.034 eV, or 3% of the largest energy near the fault, so the reference is that uncertain. The guest made whole atomic planes slide, by up to 0.23 Å, which a lone guest couldn't do, so its energy there may be too low.", "r2SCAN": -0.514, "PBEsol": -0.511, "RPBE": -0.486}, {"member": "Ti on a site of Ni", "note": "The guest made whole atomic planes slide, by up to 0.22 Å, which a lone guest couldn't do, so its energy there may be too low. In PBEsol the largest moments at the main sites are 0, 0 and 0 μB, unlike r²SCAN's, so its energies are of another magnetic state.", "r2SCAN": -0.381, "PBEsol": -0.424, "RPBE": -0.392}, {"member": "V on a site of Ni", "note": "In PBEsol the largest moments at the main sites are 1.55, 0.7 and 1.24 μB, unlike r²SCAN's, so its energies are of another magnetic state.", "r2SCAN": -0.084, "PBEsol": -0.147, "RPBE": -0.106}, {"member": "Cr on a site of Ni", "note": "In PBEsol the largest moments at the main sites are 2.09, 2.45 and 2.2 μB, unlike r²SCAN's, so its energies are of another magnetic state.", "r2SCAN": -0.071, "PBEsol": -0.056, "RPBE": -0.058}, {"member": "Mn on a site of Ni", "note": "In PBEsol the largest moments at the main sites are 1.32, 2.74 and 2.23 μB, unlike r²SCAN's, so its energies are of another magnetic state.", "r2SCAN": -0.153, "PBEsol": -0.001, "RPBE": -0.079}, {"member": "Fe on a site of Ni", "note": "In PBEsol the largest moments at the main sites are 0, 1.75 and 0.99 μB, unlike r²SCAN's, so its energies are of another magnetic state.", "r2SCAN": 0.058, "PBEsol": 0.153, "RPBE": 0.102, "r2SCAN in VASP": 0.063}, {"member": "Co on a site of Ni", "note": "In PBEsol the largest moments at the main sites are 0, 0, 0 and 0 μB, unlike r²SCAN's, so its energies are of another magnetic state. In RPBE the largest moments at the main sites are 0.19, 0.73, 0.43 and 0 μB, unlike r²SCAN's, so its energies are of another magnetic state.", "r2SCAN": 0.098, "PBEsol": 0.112, "RPBE": 0.103}, {"member": "Cu on a site of Ni", "r2SCAN": -0.101, "PBEsol": -0.103, "RPBE": -0.101}, {"member": "Ga on a site of Ni", "r2SCAN": -0.353, "PBEsol": -0.356, "RPBE": -0.352}, {"member": "Ge on a site of Ni", "note": "The guest made whole atomic planes slide, by up to 0.22 Å, which a lone guest couldn't do, so its energy there may be too low.", "r2SCAN": -0.458, "PBEsol": -0.461, "RPBE": -0.451}, {"member": "Zr on a site of Ni", "note": "The two farthest sites differ by 0.036 eV, or 2% of the largest energy near the fault, so the reference is that uncertain. The guest made whole atomic planes slide, by up to 0.31 Å, which a lone guest couldn't do, so its energy there may be too low.", "r2SCAN": -0.724, "PBEsol": -0.704, "RPBE": -0.658}, {"member": "Nb on a site of Ni", "note": "The guest made whole atomic planes slide, by up to 0.24 Å, which a lone guest couldn't do, so its energy there may be too low.", "r2SCAN": -0.447, "PBEsol": -0.427, "RPBE": -0.386}, {"member": "Mo on a site of Ni", "r2SCAN": -0.08, "PBEsol": -0.084, "RPBE": -0.056}, {"member": "Ru on a site of Ni", "r2SCAN": 0.182, "PBEsol": 0.176, "RPBE": 0.172}, {"member": "Pd on a site of Ni", "r2SCAN": -0.064, "PBEsol": -0.053, "RPBE": -0.06}, {"member": "Hf on a site of Ni", "note": "The two farthest sites differ by 0.035 eV, or 2% of the largest energy near the fault, so the reference is that uncertain. The guest made whole atomic planes slide, by up to 0.32 Å, which a lone guest couldn't do, so its energy there may be too low.", "r2SCAN": -0.665, "PBEsol": -0.658, "RPBE": -0.611}, {"member": "Ta on a site of Ni", "note": "The guest made whole atomic planes slide, by up to 0.24 Å, which a lone guest couldn't do, so its energy there may be too low.", "r2SCAN": -0.515, "PBEsol": -0.496, "RPBE": -0.453}, {"member": "W on a site of Ni", "note": "The guest made whole atomic planes slide, by up to 0.22 Å, which a lone guest couldn't do, so its energy there may be too low.", "r2SCAN": -0.173, "PBEsol": -0.178, "RPBE": -0.141}, {"member": "Pt on a site of Ni", "r2SCAN": -0.057, "PBEsol": -0.051, "RPBE": -0.056}], "agreement": {"margin": 0.01, "all methods": {"on_each_member's_sign": {"agree": 22, "disagree": 0, "too_close_to_tell": 1}, "on_each_pair's_order": {"agree": 230, "disagree": 11, "too_close_to_tell": 12}}, "PBEsol against r2SCAN": {"on_each_member's_sign": {"agree": 22, "disagree": 0, "too_close_to_tell": 1}, "on_each_pair's_order": {"agree": 234, "disagree": 10, "too_close_to_tell": 9}, "mean_difference": 0.00704, "mean_absolute_difference_as_percent_of_the_mean_size": 8.7, "mean_absolute_difference_in_changes_between_members_as_percent_of_their_mean_size": 14.2}, "RPBE against r2SCAN": {"on_each_member's_sign": {"agree": 23, "disagree": 0}, "on_each_pair's_order": {"agree": 235, "disagree": 5, "too_close_to_tell": 13}, "mean_difference": 0.0178, "mean_absolute_difference_as_percent_of_the_mean_size": 8.5, "mean_absolute_difference_in_changes_between_members_as_percent_of_their_mean_size": 11.5}}}]}